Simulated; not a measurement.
{"material": "Cc Cu₂SiSe₃(010) on Pm-3m RbCaF₃(110)", "family": "junctions of semiconductors and insulators", "design": {"substrate": "RbCaF3", "film": "Cu2SiSe3", "fit": 1}, "method": "One abrupt interface between two stoichiometric slabs in vacuum, at 0 K, with the film strained to the substrate. Indices are on the axes of each space group's standard setting. Each crystal was relaxed beforehand in r²SCAN+rVV10 in VASP. The learned potential PET-MAD ranked its faces and endings, and with D3 chose the arrangement, and but for magnetic metals and some other magnets set the film's thinning and inner displacements and each slab's far face, which DFT holds as they are. r²SCAN+rVV10 in our DFT code (PAW, 480 eV, dipole correction) relaxed up to 6 Å on each side of the interface, and the same atoms of each slab alone, for up to three pairs of endings. The values are those of the pair with the highest work of separation less the cost of its two cuts, which is the potential's less what the bare slabs gain in DFT. Band edges are those of the unstrained bulk crystals in HSE06, plus any spin–orbit shift from r²SCAN in VASP, lined up by the atoms' potentials in each slab's middle, and followed to the interface along any field there.", "check_against_measurements": {"summary": "The valence offsets were compared with published measurements on 103 pairs, whatever face was measured, and the conduction offsets on 40, many of them derived from measured gaps. They were 0.91 and 0.93 eV off (root mean square). Half of the valence offsets were within 0.38 eV, but 19 missed by over 1 eV, and the worst by 3.9 eV. Sorted afterwards, those with a face that is said to be made neutral by a partly filled plane, or with a warning of a field, did no better than predicting no change, and those with a gap of over 6 eV were about 1.2 eV off. The work and the dipole are unchecked. About a fifth of the library was added after this comparison: most of its magnets, ordered alloys and semimetals, every crystal of over 24 atoms, and those with Pr, Nd or a noble gas.", "properties": {"valence offset": {"bar": "missed, with a mean error in a change of 0.92 eV, against a bar of 0.35 and 1.76 for predicting no change", "least_change_taken_as_resolved": "0.95 eV"}, "conduction offset": {"bar": "missed, with a mean error in a change of 0.70 eV, against a bar of 0.35 and 1.42 for predicting no change", "least_change_taken_as_resolved": "0.95 eV"}}}, "known_limit": "Our DFT code often warns that a k-mesh, which is shifted off Γ, lacks the crystal's symmetry. For 107 bulk crystals with that warning, the HSE06 gaps were within 0.1 eV of VASP's. Its effect on the slabs is untested.", "warnings": ["Nothing tests how far the two crystals would react in time, or whether this interface could be grown. Other faces, endings or oxygen contents can give very different values."], "caution": "Some of these results are doubtful; see the notes after them.", "substrate": {"formula": "RbCaF3", "space_group": "Pm-3m", "lattice_lengths_A": [4.438, 4.438, 4.438], "face": "(110)", "cells_in_the_ending": 1, "outer_planes_before_relaxing": "F, RbCaF at 1.6 Å (the cut goes through a plane of F₂, and leaves it partly filled, with F)", "on_the_relaxed_bare_face": "each element's outermost atom lies at a depth of 0.0 Å for F, 1.0 Å for Ca and 1.1 Å for Rb", "hse06_gap_eV": 8.72, "r2scan_rvv10_gap_without_spin_orbit_coupling_eV": 7.38, "spin_orbit_coupling_included": true, "bare_ionisation_energy_eV": 9.55, "bare_electron_affinity_eV": 0.84}, "film": {"formula": "Cu2SiSe3", "space_group": "Cc", "lattice_lengths_A": [6.653, 11.686, 6.659], "face": "(010)", "cells_in_the_ending": 1, "outer_planes_before_relaxing": "CuSiSe₂, Cu₂Se₂ at 2.0 Å", "on_the_relaxed_bare_face": "each element's outermost atom lies at a depth of 0.0 Å for Se, 1.0 Å for Si and 1.0 Å for Cu", "note": "The lattice lengths are the unstrained crystal's, and the bare levels the strained film's.", "hse06_gap_eV": 1.41, "r2scan_rvv10_gap_without_spin_orbit_coupling_eV": 0.71, "spin_orbit_coupling_included": true, "bare_ionisation_energy_eV": 5.54, "bare_electron_affinity_eV": 4.13}, "fit": "2 cells of Cu₂SiSe₃(010) on 3 of RbCaF₃(110), with [101] along [1-11], in 83.5 Å² and 186 atoms; the film is strained by +0.6% and −1.2% in the plane and +0.1% along its normal", "values": {"valence_offset_eV": 5.17, "conduction_offset_eV": -2.13, "work_of_separation_J_per_m2": 0.83, "shortest_distance_across_A": 1.64, "interface_dipole_eV": 1.16, "alignment": "straddling (type I), with the lower conduction edge in Cu₂SiSe₃ and the higher valence edge in Cu₂SiSe₃"}, "standard_errors": {}, "definitions": {"valence_offset_eV": "The film's valence edge less the substrate's.", "conduction_offset_eV": "The film's conduction edge less the substrate's.", "work_of_separation_J_per_m2": "The energy to part the interface into two relaxed slabs, with the film still strained.", "shortest_distance_across_A": "The shortest distance between an atom of the substrate and one of the film.", "interface_dipole_eV": "How far joining raises the film's levels against the substrate's, from where a common vacuum level puts them."}, "search": ["the learned potential PET-MAD, with D3's dispersion, relaxed 32 placings, and has a work of separation of 0.89 J/m² for this one", "RbCaF₃ ends, before relaxing and in one cell of its face, in F, RbCaF at 1.6 Å (the cut goes through a plane of F₂, and leaves it partly filled, with F)", "Cu₂SiSe₃ ends, before relaxing and in one cell of its face, in CuSiSe₂, Cu₂Se₂ at 2.0 Å"], "other_endings": [], "bonding": "shortest distance across 1.64 Å (Si–F, the film's atom first); contacts within 1.17 times their covalent radii and 0.7 Å of both atoms' shortest: Si–F 2.4 per nm² at 1.64–1.69 Å, Se–Ca 3.6 per nm² at 3.08–3.42 Å, Se–Rb 6.0 per nm² at 3.34–3.71 Å, Cu–Rb 2.4 per nm² at 3.87–3.94 Å", "structure": {"cell_A": [[4.438, 6.276, 0.0], [-8.875, 6.276, 0.0], [0.0, 0.0, 56.0]], "symbols": "F Rb Ca F F F Rb Ca F F F Rb Ca F F F Rb Ca F F F Rb Ca F F F Rb Ca F F F Rb Ca F F F Rb Ca F F F Rb Ca F F F Rb Ca F F F Rb Ca F F F Rb Ca F F F Rb Ca F F F Rb Ca F F F Rb Ca F F F Rb Ca F F F Rb Ca F F F Rb Ca F F Se Se Si Cu Se Cu Cu Se Cu Si Se Se Se Se Si Cu Se Cu Cu Se Cu Si Se Se Se Se Si Cu Se Cu Cu Se Cu Si Se Se Se Se Si Cu Se Cu Cu Se Cu Si Se Se Se Se Si Cu Se Cu Cu Se Cu Si Se Se Se Se Si Cu Se Cu Cu Se Cu Si Se Se Se Se Si Cu Se Cu Cu Se Cu Si Se Se Se Se Si Cu Se Cu Cu Se Cu Si Se Se", "substrate_atoms": 90, "positions_from_the_learned_potential_A": [[-2.22, 8.25, 7.35], [-4.43, 9.38, 8.45], [-2.21, 6.37, 8.37], [-4.43, 6.0, 8.25], [-2.22, 10.83, 9.74], [-2.22, 7.57, 10.18], [-4.44, 6.25, 11.57], [-2.22, 9.4, 11.47], [-4.44, 9.45, 11.49], [-2.22, 7.84, 13.06], [-2.22, 10.98, 13.06], [-4.44, 9.41, 14.63], [-2.22, 6.28, 14.63], [-4.44, 6.28, 14.63], [-6.66, 4.71, 16.2], [-2.22, 7.84, 16.2], [-4.44, 6.28, 17.77], [-2.22, 9.41, 17.77], [-4.44, 9.41, 17.77], [-2.22, 7.84, 19.34], [-2.22, 10.98, 19.34], [-4.41, 9.38, 20.74], [-2.22, 6.14, 21.06], [-4.46, 6.26, 21.03], [-2.36, 11.08, 22.63], [-2.32, 8.12, 22.16], [-4.69, 6.33, 23.88], [-2.23, 9.3, 23.91], [-4.45, 9.17, 24.14], [-2.33, 10.98, 25.67], [-6.65, 8.25, 7.35], [0.0, 3.1, 8.45], [-6.65, 6.37, 8.37], [-4.43, 12.27, 8.25], [2.22, 4.56, 9.74], [-6.66, 7.57, 10.18], [-4.44, 12.52, 11.57], [-6.65, 9.4, 11.47], [0.0, 3.17, 11.49], [-6.66, 7.84, 13.06], [2.22, 4.71, 13.06], [0.0, 3.14, 14.63], [-6.66, 6.28, 14.63], [-0.0, 0.0, 14.63], [2.22, 4.71, 16.2], [-6.66, 7.84, 16.2], [-0.0, 0.0, 17.77], [2.22, 3.14, 17.77], [0.0, 3.14, 17.77], [-6.66, 7.84, 19.34], [2.22, 4.71, 19.34], [0.03, 3.12, 20.75], [-6.66, 6.27, 20.89], [0.01, 0.04, 20.88], [2.47, 4.73, 22.56], [-6.72, 7.78, 22.61], [-8.85, 6.28, 23.83], [2.21, 3.16, 24.03], [0.06, 3.33, 23.66], [-0.67, 4.6, 25.9], [-2.22, 1.98, 7.35], [0.0, 9.38, 8.45], [2.22, 6.37, 8.37], [0.0, 6.0, 8.25], [-2.22, 4.56, 9.74], [2.21, 7.57, 10.18], [0.0, 6.25, 11.57], [-2.22, 3.12, 11.47], [-4.44, 3.17, 11.49], [-2.22, 1.57, 13.06], [-2.22, 4.71, 13.06], [-4.44, 3.14, 14.63], [2.22, 6.28, 14.63], [0.0, 6.28, 14.63], [-2.22, 4.71, 16.2], [-2.22, 1.57, 16.2], [-0.0, 6.28, 17.77], [-2.22, 3.14, 17.77], [-4.44, 3.14, 17.77], [-2.22, 1.57, 19.34], [-2.22, 4.71, 19.34], [-0.12, 9.33, 20.7], [2.24, 6.32, 20.95], [0.03, 6.26, 21.12], [-2.3, 3.99, 21.77], [2.37, 7.69, 22.84], [0.27, 6.51, 24.02], [-2.17, 3.53, 23.84], [-4.43, 3.14, 23.81], [-2.19, 5.76, 23.66], [-2.92, 11.19, 48.65], [-4.97, 8.1, 48.49], [-4.69, 10.18, 47.78], [-6.87, 6.98, 47.62], [2.65, 4.89, 46.49], [-1.96, 10.54, 46.55], [2.59, 7.3, 46.39], [-1.77, 8.1, 46.26], [-5.11, 10.54, 44.48], [-7.43, 7.24, 44.45], [-2.84, 11.27, 44.43], [-5.18, 8.09, 44.37], [-1.86, 8.09, 42.53], [2.7, 4.98, 42.46], [2.57, 7.22, 42.46], [-1.78, 10.52, 42.43], [-5.07, 8.08, 40.62], [-7.32, 7.32, 40.58], [-5.1, 10.46, 40.47], [-2.86, 11.22, 40.43], [2.65, 7.39, 38.62], [-1.86, 10.36, 38.59], [-1.74, 8.12, 38.59], [2.58, 4.95, 38.52], [-2.97, 11.23, 36.68], [-5.06, 8.11, 36.61], [-5.19, 10.36, 36.61], [-7.33, 7.39, 36.58], [2.69, 4.94, 34.77], [-1.78, 10.46, 34.73], [2.66, 7.32, 34.62], [-1.75, 8.08, 34.58], [-5.11, 10.53, 32.77], [-7.41, 7.22, 32.74], [-2.85, 11.26, 32.74], [-5.18, 8.09, 32.67], [-1.86, 8.08, 30.81], [2.78, 4.98, 30.73], [2.57, 7.23, 30.75], [-1.8, 10.52, 30.74], [-5.09, 8.14, 28.92], [-7.36, 7.29, 28.8], [-5.18, 10.63, 28.57], [-2.85, 11.18, 28.72], [3.06, 6.99, 27.48], [-1.58, 10.38, 27.05], [-1.67, 8.12, 26.71], [2.45, 4.89, 26.56], [-0.7, 4.91, 48.65], [1.69, 8.1, 48.49], [-2.47, 3.9, 47.78], [-0.21, 6.98, 47.62], [-4.01, 4.89, 46.49], [0.26, 4.27, 46.55], [-4.06, 7.3, 46.39], [0.45, 1.83, 46.26], [-2.89, 4.27, 44.48], [-0.77, 7.24, 44.45], [-0.62, 4.99, 44.43], [1.47, 8.09, 44.37], [0.36, 1.82, 42.53], [-3.95, 4.98, 42.46], [-4.08, 7.22, 42.46], [0.44, 4.25, 42.43], [1.58, 8.08, 40.62], [-0.67, 7.32, 40.58], [-2.88, 4.19, 40.47], [-0.64, 4.94, 40.43], [-4.0, 7.39, 38.62], [0.35, 4.08, 38.59], [0.48, 1.84, 38.59], [-4.08, 4.95, 38.52], [-0.75, 4.95, 36.68], [1.59, 8.11, 36.61], [-2.97, 4.08, 36.61], [-0.67, 7.39, 36.58], [-3.96, 4.94, 34.77], [0.44, 4.18, 34.73], [-3.99, 7.32, 34.62], [0.47, 1.8, 34.58], [-2.89, 4.25, 32.77], [-0.75, 7.22, 32.74], [-0.63, 4.98, 32.74], [1.47, 8.09, 32.67], [0.38, 1.79, 30.82], [-3.99, 5.0, 30.81], [-4.1, 7.25, 30.74], [0.56, 4.2, 30.85], [1.57, 8.1, 28.95], [-0.74, 7.28, 28.78], [-2.89, 4.27, 28.83], [-0.6, 4.9, 28.92], [-3.57, 6.97, 27.55], [0.35, 4.09, 27.08], [0.57, 1.85, 26.73], [-3.88, 4.78, 26.74]], "relaxed_positions_A": [[-2.22, 8.25, 7.35], [-4.43, 9.38, 8.45], [-2.21, 6.37, 8.37], [-4.43, 6.0, 8.25], [-2.22, 10.83, 9.74], [-2.22, 7.57, 10.18], [-4.44, 6.25, 11.57], [-2.22, 9.4, 11.47], [-4.44, 9.45, 11.49], [-2.22, 7.84, 13.06], [-2.22, 10.98, 13.06], [-4.44, 9.41, 14.63], [-2.22, 6.28, 14.63], [-4.44, 6.28, 14.63], [-6.66, 4.71, 16.2], [-2.22, 7.84, 16.2], [-4.44, 6.28, 17.77], [-2.22, 9.41, 17.77], [-4.44, 9.41, 17.77], [-2.22, 7.84, 19.34], [-2.22, 10.98, 19.34], [-4.41, 9.38, 20.78], [-2.22, 6.13, 21.08], [-4.47, 6.26, 21.01], [-2.36, 11.07, 22.61], [-2.31, 8.12, 22.13], [-4.71, 6.33, 23.88], [-2.22, 9.29, 23.89], [-4.46, 9.18, 24.02], [-2.33, 10.97, 25.63], [-6.65, 8.25, 7.35], [0.0, 3.1, 8.45], [-6.65, 6.37, 8.37], [-4.43, 12.27, 8.25], [2.22, 4.56, 9.74], [-6.66, 7.57, 10.18], [-4.44, 12.52, 11.57], [-6.65, 9.4, 11.47], [0.0, 3.17, 11.49], [-6.66, 7.84, 13.06], [2.22, 4.71, 13.06], [0.0, 3.14, 14.63], [-6.66, 6.28, 14.63], [0.0, 0.0, 14.63], [2.22, 4.71, 16.2], [-6.66, 7.84, 16.2], [0.0, 0.0, 17.77], [2.22, 3.14, 17.77], [0.0, 3.14, 17.77], [-6.66, 7.84, 19.34], [2.22, 4.71, 19.34], [0.04, 3.11, 20.75], [-6.67, 6.27, 20.9], [0.01, 0.04, 20.84], [2.48, 4.71, 22.53], [-6.74, 7.77, 22.6], [-8.85, 6.23, 23.84], [2.2, 3.16, 24.01], [0.07, 3.39, 23.59], [-0.66, 4.59, 25.86], [-2.22, 1.98, 7.35], [0.0, 9.38, 8.45], [2.22, 6.37, 8.37], [0.0, 6.0, 8.25], [-2.22, 4.56, 9.74], [2.21, 7.57, 10.18], [0.0, 6.25, 11.57], [-2.22, 3.12, 11.47], [-4.44, 3.17, 11.49], [-2.22, 1.57, 13.06], [-2.22, 4.71, 13.06], [-4.44, 3.14, 14.63], [2.22, 6.28, 14.63], [0.0, 6.28, 14.63], [-2.22, 4.71, 16.2], [-2.22, 1.57, 16.2], [0.0, 6.28, 17.77], [-2.22, 3.14, 17.77], [-4.44, 3.14, 17.77], [-2.22, 1.57, 19.34], [-2.22, 4.71, 19.34], [-0.12, 9.32, 20.72], [2.24, 6.32, 20.96], [0.03, 6.27, 21.08], [-2.29, 3.96, 21.75], [2.39, 7.68, 22.84], [0.27, 6.52, 24.03], [-2.16, 3.53, 23.82], [-4.43, 3.15, 23.74], [-2.2, 5.76, 23.58], [-2.92, 11.19, 48.64], [-4.97, 8.1, 48.47], [-4.69, 10.18, 47.77], [-6.87, 6.98, 47.61], [2.65, 4.89, 46.48], [-1.96, 10.55, 46.54], [2.59, 7.31, 46.38], [-1.77, 8.11, 46.25], [-5.11, 10.55, 44.46], [-7.42, 7.25, 44.44], [-2.84, 11.27, 44.42], [-5.18, 8.09, 44.36], [-1.86, 8.1, 42.51], [2.7, 4.98, 42.44], [2.58, 7.22, 42.44], [-1.78, 10.53, 42.42], [-5.07, 8.08, 40.61], [-7.32, 7.33, 40.57], [-5.1, 10.46, 40.45], [-2.85, 11.22, 40.42], [2.65, 7.39, 38.6], [-1.86, 10.36, 38.58], [-1.74, 8.12, 38.58], [2.58, 4.96, 38.51], [-2.97, 11.23, 36.67], [-5.06, 8.12, 36.6], [-5.19, 10.36, 36.6], [-7.33, 7.39, 36.57], [2.69, 4.94, 34.76], [-1.78, 10.46, 34.72], [2.66, 7.33, 34.61], [-1.74, 8.08, 34.57], [-5.11, 10.53, 32.75], [-7.41, 7.22, 32.73], [-2.84, 11.26, 32.73], [-5.18, 8.09, 32.66], [-1.86, 8.09, 30.79], [2.77, 4.97, 30.71], [2.57, 7.22, 30.74], [-1.8, 10.5, 30.72], [-5.08, 8.14, 28.89], [-7.33, 7.3, 28.78], [-5.19, 10.59, 28.56], [-2.87, 11.19, 28.7], [3.04, 7.0, 27.44], [-1.59, 10.39, 27.03], [-1.66, 8.12, 26.69], [2.45, 4.89, 26.55], [-0.7, 4.91, 48.64], [1.69, 8.1, 48.47], [-2.47, 3.91, 47.77], [-0.21, 6.98, 47.61], [-4.01, 4.89, 46.48], [0.26, 4.27, 46.54], [-4.06, 7.31, 46.38], [0.45, 1.83, 46.25], [-2.89, 4.27, 44.46], [-0.77, 7.25, 44.44], [-0.62, 4.99, 44.42], [1.47, 8.09, 44.36], [0.36, 1.82, 42.51], [-3.95, 4.98, 42.44], [-4.08, 7.22, 42.44], [0.44, 4.25, 42.42], [1.58, 8.08, 40.61], [-0.67, 7.33, 40.57], [-2.88, 4.19, 40.45], [-0.64, 4.94, 40.42], [-4.0, 7.39, 38.6], [0.36, 4.09, 38.58], [0.48, 1.84, 38.58], [-4.07, 4.96, 38.51], [-0.75, 4.96, 36.67], [1.59, 8.12, 36.6], [-2.97, 4.08, 36.6], [-0.67, 7.39, 36.57], [-3.96, 4.94, 34.76], [0.44, 4.19, 34.72], [-3.99, 7.33, 34.61], [0.47, 1.81, 34.57], [-2.89, 4.25, 32.75], [-0.75, 7.22, 32.73], [-0.63, 4.98, 32.73], [1.47, 8.09, 32.66], [0.39, 1.8, 30.79], [-3.99, 4.99, 30.79], [-4.11, 7.24, 30.73], [0.55, 4.19, 30.83], [1.57, 8.1, 28.92], [-0.71, 7.29, 28.78], [-2.9, 4.26, 28.82], [-0.62, 4.91, 28.9], [-3.56, 6.98, 27.52], [0.35, 4.09, 27.06], [0.56, 1.85, 26.71], [-3.89, 4.78, 26.73]], "largest_force_eV_per_A": 0.079}, "notes_on_the_results": {"warnings": ["RbCaF₃'s bare levels, and so the dipole, are those of its partly filled plane, and may be far from a real surface's. So may the line-up, where the crystals hardly bond.", "The joined cell has rearranged, moving an atom of F in RbCaF₃ by 2.9 Å, and another search could end elsewhere."]}, "run_times": ["structure search with the learned potential PET-MAD and D3 (186 atoms): 608 s on 16 vCPUs (AMD EPYC).", "r²SCAN+rVV10 potentials and edges of a bulk crystal in our DFT code, 2 runs (5 to 12 atoms): 3 to 14 s each on 16 vCPUs (AMD EPYC).", "HSE06 band edges of a bulk crystal in our DFT code, 2 runs (5 to 12 atoms): 7 to 31 s each on 16 vCPUs (AMD EPYC, Intel Xeon).", "r²SCAN+rVV10 relaxation of a slab in our DFT code, 3 runs (90 to 186 atoms): 51 to 669 s each on 16 vCPUs (AMD EPYC).", "r²SCAN+rVV10 single point of a slab in our DFT code, 3 runs (90 to 186 atoms): 44 to 548 s each on 16 vCPUs (AMD EPYC, Intel Xeon)."]}